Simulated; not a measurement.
{"reaction": "Mo(MeCp)(CO)(NO) + HOSiH2OSiH2OH → MoH(OSiH2OSiH2OH)(MeCp)(CO)(NO)", "site": "HOSiH2OSiH2OH stands for a pair of neighbouring silanols. The surface is silica.", "fragment": "Mo(MeCp)(CO)(NO) is a fragment of the precursor Mo(MeCp)(CO)2(NO), and the cost of making it is left out.", "what": "Oxidative addition. It breaks H–O, and makes Mo–H and Mo–O.", "abbreviations": {"MeCp": "methylcyclopentadienyl, C6H7"}, "about": "In area-selective deposition, unwanted growth often starts at a few sites or flaws of the surface that should stay bare. This is one first reaction at such a site, of a precursor, a fragment of one, an inhibitor, a co-reactant or a by-product. The second reactant is a small molecule that stands for one site of a surface, and its other groups only cap the bonds that would go on into the solid. It's free in the gas, so it lacks the solid's stiffness, crowding and neighbouring sites, and a cap that bends round and binds can set a value or a trend. Each molecule is taken as a monomer, though some dimerise, as many of Al's do. The entropies and rates are those of two free molecules, so they don't give a chance of sticking to a surface. The reaction was listed by rule, so the same pair may react faster in another way, and its molecules may never have been made. A complex may be held by a cap, and needn't be the lowest. Formulas show which atoms were joined at the start, and no multiple bonds.", "method": {"program": "PySCF 2.15.1, in Gaussian basis sets with density fitting. Elements beyond Kr have scalar-relativistic core potentials, and lighter ones no relativity.", "search": "The learned potential OrbMol-v2 searched each molecule's shapes, conformers and spins. It sought the path from random guesses with the bonds half made, and by drawing the free molecules together, and followed each saddle down on both sides. Isomers of one complex are taken to interconvert freely.", "structures": "The lowest few forms of each molecule and the lowest path's saddles were relaxed in ωB97X-D3(BJ), in def2-TZVP with def2-SVP on C and H. So were that path's intermediates, and the reactants' complex and the deepest one where the potential binds them by over 34 kJ/mol, in one whole spin. That functional also gave the harmonic vibrations (by finite differences), the dipoles, the Mayer bond orders and the Hirshfeld charges, whose free atoms are spherical, spin-restricted Hartree–Fock ones.", "energies": "Single points on those structures in def2-TZVPD, with no counterpoise correction. ωB97M-V is the main method, and each molecule has the spin that is lowest in it. Open shells are unrestricted, and so is a singlet saddle, pair's complex or molecule with a partly filled d shell, where ωB97X-D3(BJ) finds that lower. Those states were tested for stability only in that functional, from which the others start. The d⁰ molecules of Cr, Ru and Os were tested too, unless a doubt says otherwise, but are taken as open shells only where all four functionals prefer that by 8 kJ/mol or more, since exact exchange favours it. Other singlet molecules are restricted and untested. r²SCAN has no exact exchange, and usually puts barriers too low. Spin–orbit coupling is left out, but for the levels of free O, OH and halogen atoms, which are from separate first-order PBE0 runs in our DFT code.", "thermal_terms": "Ideal gases at 1 bar, of rigid rotors with unscaled harmonic vibrations, each in one conformer. The entropy of modes under about 100 cm⁻¹ is damped by Grimme's formula. All the methods share these terms.", "rates": "Transition-state theory from the free reactants over each saddle, with Eckart's tunnelling. That is in series with their meeting, as hard spheres 5 Å across, and with the products' parting, by detailed balance with such a meeting (or for a single product, with its falling apart at kT/h). They're forward rates, in the limit of high pressure, with any complex in a steady state. An error of 10 kJ/mol changes one eightfold at 300 °C. The shared entropies' error can be tenfold too, and isn't in the spread."}, "known_errors": ["Against measurements on small molecules, ωB97M-V missed three of our five marks. Its reaction enthalpies are off by 7 kJ/mol on average (8%) in 27 cases with no transition metal, which passed, and by 20 (24%) in 14 with one, which missed. Its 16 rates of abstraction are off threefold on average, which passed. Its 12 other rates are off twentyfold, and their changes between like cases by 106%, which missed. The worst are its only two of transition metals: Ti(NMe2)4 with NH3 is ten million times too slow, for no known reason, and Fe(CO)4 with H2, which changes spin, 20,000 times too fast. Its 20 activation energies are off by 7 kJ/mol (42%), which missed. In that order CCSD(T), which lacks that Ti case, is off by 6%, 16%, elevenfold, eightfold and 21%. Four more cases have no calculated rate. Nearly all the rates are of silanes and germanes, and none is of Mo, W, Ru, Rh or Ir, nor of an exchange between centres, a silylation, an addition to an oxo or a transfer of O.", "In 47 random cases with a rate, most of them small, a separate search from other random starts gave one over ten times higher in 1 (2%), by 300,000 times, and over ten times lower in 2.", "DFT refines only the potential's lowest saddle for a stage, unless that fails. ", "No site's model was checked against a measurement on a surface. So a small difference between two sites may be chance."], "molecules": {"Mo(MeCp)(CO)(NO)": {"spin": "singlet", "other_spins_over_it_kJ_mol": {"triplet": {"ωB97M-V": 20.3, "PW6B95-D3(BJ)": 29.6, "PBE0-D3(BJ)": 20.4, "r²SCAN-D4": 22.7}}, "charges_e": ["Mo +0.43"], "dipole_D": 4.03, "symmetry_number": 1}, "HOSiH2OSiH2OH": {"spin": "singlet", "reacting_bonds": ["H–O 0.97 Å, order 0.93"], "dipole_D": 2.44, "symmetry_number": 1}, "MoH(OSiH2OSiH2OH)(MeCp)(CO)(NO)": {"spin": "singlet", "reacting_bonds": ["Mo–H 1.69 Å, order 0.78", "Mo–O 2.03 Å, order 0.72"], "charges_e": ["Mo +0.53"], "dipole_D": 4.49, "symmetry_number": 1}}, "the_parted_bond_in_the_product": "H–O 3.48 Å, order 0.00", "reaction_enthalpy_at_298_K_kJ_mol": {"ωB97M-V": -135.3, "PW6B95-D3(BJ)": -127.2, "PBE0-D3(BJ)": -128.2, "r²SCAN-D4": -142.8, "range": "15.6 kJ/mol, 12% of their mean size", "signs": "agree"}, "of_which_zero_point_kJ_mol": 0.3, "reaction_entropy_at_298_K_J_mol_K": -213.1, "ωB97M-V_reaction_free_energy_at_1_bar_kJ_mol": {"100 °C": -55.1, "200 °C": -32.9, "300 °C": -10.7, "400 °C": 11.4}, "paths": [{"whole_spin": "singlet", "tries": 360, "path": "The lowest found. A lower one may exist.", "stages": [{"saddle_between": "the reactants' complex and the product, by descents on the potential, whose saddle is like this one", "imaginary_mode_cm-1": "1338i", "enthalpy_over_the_free_reactants_at_298_K_kJ_mol": {"ωB97M-V": -38.2, "PW6B95-D3(BJ)": -41.4, "PBE0-D3(BJ)": -52.3, "r²SCAN-D4": -66.3, "range": "28.1 kJ/mol, 57% of their mean size", "signs": "agree"}, "of_which_zero_point_kJ_mol": -5.5, "entropy_at_298_K_J_mol_K": -213.9, "parting": ["H–O 1.38 Å, order 0.27"], "forming": ["Mo–H 1.75 Å, order 0.45", "Mo–O 2.14 Å, order 0.47"], "other_bonds_between_the_two": ["C–H 1.72 Å, order 0.21"], "charge_on_the_first_reactants_atoms_e": 0.22, "structure_Å": "Mo 0.00 0.00 0.00; C 2.54 1.62 1.64; H 2.82 2.11 0.69; H 2.81 2.30 2.46; H 3.14 0.71 1.74; C 1.08 1.32 1.68; C 0.04 2.09 1.09; H 0.17 3.03 0.55; C -1.21 1.44 1.36; H -2.20 1.80 1.06; C -0.94 0.26 2.11; H -1.67 -0.45 2.47; C 0.48 0.18 2.30; H 1.01 -0.62 2.82; C -1.16 0.41 -1.51; O -1.88 0.68 -2.37; N -0.35 -1.73 -0.10; O -0.64 -2.86 0.02; O 1.48 -3.17 2.08; H 0.70 -3.37 1.56; Si 2.90 -3.06 1.26; H 3.96 -3.05 2.29; H 3.04 -4.20 0.32; O 3.02 -1.67 0.40; Si 2.80 -1.12 -1.12; H 2.19 -2.20 -1.94; H 4.11 -0.71 -1.67; O 1.83 0.20 -1.10; H 0.56 0.26 -1.64"}], "lowest_complexes_found": [{"what": "the reactants' complex", "enthalpy_over_the_free_reactants_at_298_K_kJ_mol": {"ωB97M-V": -173.8, "PW6B95-D3(BJ)": -166.9, "PBE0-D3(BJ)": -180.0, "r²SCAN-D4": -175.2, "range": "13.1 kJ/mol, 8% of their mean size", "signs": "agree"}, "entropy_at_298_K_J_mol_K": -216.2, "parting": ["H–O 0.97 Å, order 0.91"], "forming": ["Mo–H 3.76 Å, order 0.00", "Mo–O 3.37 Å, order 0.00"], "other_bonds_between_the_two": ["Mo–Si 2.49 Å, order 0.72", "Mo–H 1.73 Å, order 0.61"], "charge_on_the_first_reactants_atoms_e": 0.19}]}], "rates": {"°C": [100, 200, 300, 400], "log10_rate_constant_cm3_per_molecule_and_s": {"ωB97M-V": [-12.3, -13.4, -14.0, -14.4], "PW6B95-D3(BJ)": [-11.9, -13.0, -13.7, -14.2], "PBE0-D3(BJ)": [-10.4, -11.8, -12.7, -13.3], "r²SCAN-D4": [-9.6, -10.3, -11.4, -12.3], "range": [2.7, 3.1, 2.6, 2.1]}, "ωB97M-V_log10_chance_per_collision": [-2.7, -3.8, -4.5, -5.0], "ωB97M-V_limited_at_300_°C_by": "a saddle", "ωB97M-V_tunnelling_factor_at_the_highest_saddle": [1.0, 1.0, 1.0, 1.0]}, "doubts": ["Some of these results are doubtful; see the notes after them."], "notes_on_the_results": {"doubts": ["The proton passes straight from the first OH. ", "Its highest saddle lies below the free reactants in electronic energy, where transition-state theory overstates the rate. No barrier was sought on the way into the complex before it.", "The product's values are for its lowest isomer, whose new ligands are 138° apart. The path may end in a higher isomer that has them side by side, and no way between the two was sought."]}, "run_times": ["search over shapes, conformers and spins, with the learned potential OrbMol-v2, 2 runs (11 to 18 atoms): 36 to 96 s each on 4 vCPUs (Intel Xeon).", "ωB97X-D3(BJ) relaxations and vibrations, and single points in four functionals, in PySCF (18 atoms): 7,595 s on 16 vCPUs (AMD EPYC).", "ωB97X-D3(BJ) relaxations and vibrations, and single points in four functionals, in PySCF (11 atoms): 267 s on 8 vCPUs (AMD EPYC).", "search over shapes, conformers and spins, with the learned potential OrbMol-v2 (29 atoms): 281 s on 16 vCPUs (Intel Xeon).", "ωB97X-D3(BJ) relaxations and vibrations, and single points in four functionals, in PySCF (29 atoms): 16,174 s on 32 vCPUs (AMD EPYC).", "search for a reaction's path, with the learned potential OrbMol-v2, 3 runs (29 atoms): 1,587 to 2,221 s each on 16 vCPUs (AMD EPYC).", "ωB97X-D3(BJ) saddle search and vibrations, and single points in four functionals, in PySCF (29 atoms): 3,370 s on 32 vCPUs (AMD EPYC).", "ωB97X-D3(BJ) relaxation of a complex, its vibrations, and single points in four functionals, in PySCF (29 atoms): 4,856 s on 32 vCPUs (AMD EPYC).", "search for forms with a further donor on the metal, with the learned potential OrbMol-v2 (29 atoms): 87 s on 8 vCPUs (AMD EPYC)."]}